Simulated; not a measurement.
{"series": "Paramagnetic pairs with a vacancy of O in θ-Al₂O₃, at the charge +1", "what_changes": "its partner (a small v is a vacancy)", "about": "These values are gathered from the members' own records, and the series may have further members that aren't given here. A pair of members is compared in the methods that have both. The methods disagree on it if two put it in opposite orders, each by more than any stated margin, and it's otherwise too close to tell if one is within that margin. Signs are counted likewise. A percentage is null where the mean size is within the margin. Agreement between methods doesn't show that they're right.", "quantities": [{"quantity": "the principal hyperfine coupling of ²⁷Al, for the shell and along the axis where it's largest in HSE06, in MHz", "methods_and_checks": ["These are calculated by DFT in VASP, in HSE06, a dielectric-dependent PBE0, r²SCAN and PBEsol, all at HSE06's static structure, with no spin–orbit coupling. Even in the hybrids, a small isotropic part can be off by tens of per cent or more for that reason, as each record's tests on radicals show. Each cell has one k-point. For the same spin density a coupling goes as 1/S. Against measured couplings, HSE06's median error in size was 7% for nuclei other than transition-metal guests' own, which passed our check, and 39% for those, which missed it: d³ and d⁵ ions were too small, and the d⁷ and d⁸ ions of Co, Ni and Cu too large."], "members": [{"member": "Ga_Al, S = 1/2", "note": "on site 1 of Al's 2 kinds (4 O at a mean 1.77 Å in the crystal) and site 1 of O's 3 kinds (3 Al at a mean 1.83 Å in the crystal); never the lowest charge", "HSE06": 23.2, "DD-PBE0": 21.0, "r²SCAN": 23.2, "PBEsol": 31.5}, {"member": "v_Al, S = 1", "note": "on site 1 of Al's 2 kinds (4 O at a mean 1.77 Å in the crystal) and site 1 of O's 3 kinds (3 Al at a mean 1.83 Å in the crystal)", "HSE06": -13.1, "DD-PBE0": -14.4, "r²SCAN": -11.4, "PBEsol": -10.6}, {"member": "v_O, S = 1/2", "note": "on site 1 of O's 3 kinds (3 Al at a mean 1.83 Å in the crystal) and site 3 of O's 3 kinds (3 Al at a mean 1.79 Å in the crystal); never the lowest charge", "HSE06": 145.0, "DD-PBE0": 146.0, "r²SCAN": 144.0, "PBEsol": 147.0}], "agreement": {"margin": 1.0, "all methods": {"on_each_member's_sign": {"agree": 3, "disagree": 0}, "on_each_pair's_order": {"agree": 3, "disagree": 0}}, "DD-PBE0 against HSE06": {"on_each_member's_sign": {"agree": 3, "disagree": 0}, "on_each_pair's_order": {"agree": 3, "disagree": 0}, "mean_difference": -0.833, "mean_absolute_difference_as_percent_of_the_mean_size": 2.5, "mean_absolute_difference_in_changes_between_members_as_percent_of_their_mean_size": 2.0}, "r²SCAN against HSE06": {"on_each_member's_sign": {"agree": 3, "disagree": 0}, "on_each_pair's_order": {"agree": 3, "disagree": 0}, "mean_difference": 0.233, "mean_absolute_difference_as_percent_of_the_mean_size": 1.5, "mean_absolute_difference_in_changes_between_members_as_percent_of_their_mean_size": 1.7}, "PBEsol against HSE06": {"on_each_member's_sign": {"agree": 3, "disagree": 0}, "on_each_pair's_order": {"agree": 3, "disagree": 0}, "mean_difference": 4.27, "mean_absolute_difference_as_percent_of_the_mean_size": 7.1, "mean_absolute_difference_in_changes_between_members_as_percent_of_their_mean_size": 4.0}}}, {"quantity": "the principal hyperfine coupling of ¹⁷O, for the shell and along the axis where it's largest in HSE06, in MHz", "methods_and_checks": ["These are calculated by DFT in VASP, in HSE06, a dielectric-dependent PBE0, r²SCAN and PBEsol, all at HSE06's static structure, with no spin–orbit coupling. Even in the hybrids, a small isotropic part can be off by tens of per cent or more for that reason, as each record's tests on radicals show. Each cell has one k-point. For the same spin density a coupling goes as 1/S. Against measured couplings, HSE06's median error in size was 7% for nuclei other than transition-metal guests' own, which passed our check, and 39% for those, which missed it: d³ and d⁵ ions were too small, and the d⁷ and d⁸ ions of Co, Ni and Cu too large."], "members": [{"member": "Ga_Al, S = 1/2", "note": "on site 1 of Al's 2 kinds (4 O at a mean 1.77 Å in the crystal) and site 1 of O's 3 kinds (3 Al at a mean 1.83 Å in the crystal); never the lowest charge", "HSE06": -57.9, "DD-PBE0": -59.0, "r²SCAN": -61.4, "PBEsol": -55.0}, {"member": "v_Al, S = 1", "note": "on site 1 of Al's 2 kinds (4 O at a mean 1.77 Å in the crystal) and site 1 of O's 3 kinds (3 Al at a mean 1.83 Å in the crystal)", "HSE06": -157.0, "DD-PBE0": -161.0, "r²SCAN": -180.0, "PBEsol": -125.0}, {"member": "v_O, S = 1/2", "note": "on site 1 of O's 3 kinds (3 Al at a mean 1.83 Å in the crystal) and site 3 of O's 3 kinds (3 Al at a mean 1.79 Å in the crystal); never the lowest charge", "HSE06": -36.5, "DD-PBE0": -36.6, "r²SCAN": -39.4, "PBEsol": -36.2}], "agreement": {"margin": 1.0, "all methods": {"on_each_member's_sign": {"agree": 3, "disagree": 0}, "on_each_pair's_order": {"agree": 3, "disagree": 0}}, "DD-PBE0 against HSE06": {"on_each_member's_sign": {"agree": 3, "disagree": 0}, "on_each_pair's_order": {"agree": 3, "disagree": 0}, "mean_difference": -1.73, "mean_absolute_difference_as_percent_of_the_mean_size": 2.1, "mean_absolute_difference_in_changes_between_members_as_percent_of_their_mean_size": 3.2}, "r²SCAN against HSE06": {"on_each_member's_sign": {"agree": 3, "disagree": 0}, "on_each_pair's_order": {"agree": 3, "disagree": 0}, "mean_difference": -9.8, "mean_absolute_difference_as_percent_of_the_mean_size": 11.7, "mean_absolute_difference_in_changes_between_members_as_percent_of_their_mean_size": 16.7}, "PBEsol against HSE06": {"on_each_member's_sign": {"agree": 3, "disagree": 0}, "on_each_pair's_order": {"agree": 3, "disagree": 0}, "mean_difference": 11.7, "mean_absolute_difference_as_percent_of_the_mean_size": 14.0, "mean_absolute_difference_in_changes_between_members_as_percent_of_their_mean_size": 26.3}}}]}